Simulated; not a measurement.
{"material": "P4/mbm KAlF₄(001) on Fm-3m ZrO₂(110)", "family": "junctions of semiconductors and insulators", "design": {"substrate": "ZrO2 Fm-3m", "film": "KAlF4", "fit": 1}, "method": "One abrupt interface between two stoichiometric slabs in vacuum, at 0 K, with the film strained to the substrate. Indices are on the axes of each space group's standard setting. Each crystal was relaxed beforehand in r²SCAN+rVV10 in VASP. The learned potential PET-MAD ranked its faces and endings, and with D3 chose the arrangement, and but for magnetic metals and some other magnets set the film's thinning and inner displacements and each slab's far face, which DFT holds as they are. r²SCAN+rVV10 in our DFT code (PAW, 480 eV, dipole correction) relaxed up to 6 Å on each side of the interface, and the same atoms of each slab alone, for up to three pairs of endings. The values are those of the pair with the highest work of separation less the cost of its two cuts, which is the potential's less what the bare slabs gain in DFT. Band edges are those of the unstrained bulk crystals in HSE06, plus any spin–orbit shift from r²SCAN in VASP, lined up by the atoms' potentials in each slab's middle, and followed to the interface along any field there.", "check_against_measurements": {"summary": "The valence offsets were compared with published measurements on 103 pairs, whatever face was measured, and the conduction offsets on 40, many of them derived from measured gaps. They were 0.91 and 0.93 eV off (root mean square). Half of the valence offsets were within 0.38 eV, but 19 missed by over 1 eV, and the worst by 3.9 eV. Sorted afterwards, those with a face that is said to be made neutral by a partly filled plane, or with a warning of a field, did no better than predicting no change, and those with a gap of over 6 eV were about 1.2 eV off. The work and the dipole are unchecked. About a fifth of the library was added after this comparison: most of its magnets, ordered alloys and semimetals, every crystal of over 24 atoms, and those with Pr, Nd or a noble gas.", "properties": {"valence offset": {"bar": "missed, with a mean error in a change of 0.92 eV, against a bar of 0.35 and 1.76 for predicting no change", "least_change_taken_as_resolved": "0.95 eV"}, "conduction offset": {"bar": "missed, with a mean error in a change of 0.70 eV, against a bar of 0.35 and 1.42 for predicting no change", "least_change_taken_as_resolved": "0.95 eV"}}}, "known_limit": "Our DFT code often warns that a k-mesh, which is shifted off Γ, lacks the crystal's symmetry. For 107 bulk crystals with that warning, the HSE06 gaps were within 0.1 eV of VASP's. Its effect on the slabs is untested.", "warnings": ["Nothing tests how far the two crystals would react in time, or whether this interface could be grown. Other faces, endings or oxygen contents can give very different values."], "caution": "Some of these results are doubtful; see the notes after them.", "substrate": {"formula": "ZrO2", "space_group": "Fm-3m", "lattice_lengths_A": [5.081, 5.081, 5.081], "face": "(110)", "cells_in_the_ending": 1, "outer_planes_before_relaxing": "ZrO₂, ZrO₂ at 1.8 Å", "on_the_relaxed_bare_face": "each element's outermost atom lies at a depth of 0.0 Å for O and 0.3 Å for Zr", "hse06_gap_eV": 5.0, "r2scan_rvv10_gap_without_spin_orbit_coupling_eV": 3.89, "spin_orbit_coupling_included": true, "bare_ionisation_energy_eV": 6.54, "bare_electron_affinity_eV": 1.54}, "film": {"formula": "KAlF4", "space_group": "P4/mbm", "lattice_lengths_A": [4.982, 4.982, 6.124], "face": "(001)", "cells_in_the_ending": 1, "outer_planes_before_relaxing": "K, F₂ at 1.3 Å (the cut goes through a plane of K₂, and leaves it partly filled, with K)", "on_the_relaxed_bare_face": "each element's outermost atom lies at a depth of 0.0 Å for K, 0.7 Å for F and 2.4 Å for Al", "note": "The lattice lengths are the unstrained crystal's, and the bare levels the strained film's.", "hse06_gap_eV": 9.7, "r2scan_rvv10_gap_without_spin_orbit_coupling_eV": 8.24, "spin_orbit_coupling_included": false, "bare_ionisation_energy_eV": 7.78, "bare_electron_affinity_eV": -1.91}, "fit": "3 cells of KAlF₄(001) on 4 of ZrO₂(110), with [110] along [1-10], in 73.0 Å² and 240 atoms; the film is strained by +2.0% and −3.8% in the plane and +0.6% along its normal", "values": {"valence_offset_eV": -3.76, "conduction_offset_eV": 0.94, "work_of_separation_J_per_m2": 0.53, "shortest_distance_across_A": 2.38, "interface_dipole_eV": -2.52, "alignment": "straddling (type I), with the lower conduction edge in ZrO₂ and the higher valence edge in ZrO₂"}, "standard_errors": {}, "definitions": {"valence_offset_eV": "The film's valence edge less the substrate's.", "conduction_offset_eV": "The film's conduction edge less the substrate's.", "work_of_separation_J_per_m2": "The energy to part the interface into two relaxed slabs, with the film still strained.", "shortest_distance_across_A": "The shortest distance between an atom of the substrate and one of the film.", "interface_dipole_eV": "How far joining raises the film's levels against the substrate's, from where a common vacuum level puts them."}, "search": ["the learned potential PET-MAD, with D3's dispersion, relaxed 32 placings, and has a work of separation of 0.61 J/m² for this one", "ZrO₂ ends, before relaxing and in one cell of its face, in ZrO₂, ZrO₂ at 1.8 Å", "KAlF₄ ends, before relaxing and in one cell of its face, in K, F₂ at 1.3 Å (the cut goes through a plane of K₂, and leaves it partly filled, with K)"], "other_endings": [], "bonding": "shortest distance across 2.38 Å (F–Zr, the film's atom first); contacts within 1.17 times their covalent radii and 0.7 Å of both atoms' shortest: F–Zr 2.7 per nm² at 2.38 Å, K–O 8.2 per nm² at 2.42–2.72 Å, K–Zr 2.7 per nm² at 3.23–3.24 Å", "structure": {"cell_A": [[-7.185, 0.0, 0.0], [-3.593, -10.161, 0.0], [0.0, 0.0, 50.4]], "symbols": "Zr O O Zr O O Zr O O Zr O O Zr O O Zr O O Zr O O Zr O O Zr O O Zr O O Zr O O Zr O O Zr O O Zr O O Zr O O Zr O O Zr O O Zr O O Zr O O Zr O O Zr O O Zr O O Zr O O Zr O O Zr O O Zr O O Zr O O Zr O O Zr O O Zr O O Zr O O Zr O O Zr O O Zr O O Zr O O Zr O O Zr O O Zr O O Zr O O Zr O O Zr O O Zr O O Zr O O Zr O O K F F Al Al F F F F F F K K F F Al Al F F F F F F K K F F Al Al F F F F F F K K F F Al Al F F F F F F K K F F Al Al F F F F F F K K F F Al Al F F F F F F K K F F Al Al F F F F F F K K F F Al Al F F F F F F K K F F Al Al F F F F F F K", "substrate_atoms": 132, "positions_from_the_learned_potential_A": [[-7.18, -5.08, 6.78], [-5.39, -3.85, 6.52], [-5.39, -1.22, 6.51], [-5.39, -2.54, 8.17], [-7.18, -1.28, 8.35], [-7.18, -3.81, 8.35], [-7.19, -5.08, 10.22], [-5.39, -3.81, 10.15], [-5.39, -1.26, 10.15], [-5.39, -2.54, 11.93], [-7.19, -1.27, 11.93], [-7.19, -3.81, 11.93], [-7.19, -5.08, 13.73], [-5.39, -3.81, 13.73], [-5.39, -1.27, 13.73], [-5.39, -2.54, 15.53], [-7.19, -1.27, 15.53], [-7.19, -3.81, 15.53], [-7.19, -5.08, 17.32], [-5.39, -3.81, 17.32], [-5.39, -1.27, 17.32], [-5.39, -2.54, 19.12], [-7.19, -1.27, 19.12], [-7.19, -3.81, 19.12], [-7.2, -5.05, 20.83], [-5.39, -3.58, 20.92], [-5.39, -1.05, 20.95], [-5.39, -2.59, 22.85], [-7.21, -1.46, 22.76], [-7.17, -3.99, 22.69], [-7.15, -5.19, 24.27], [-5.39, -3.86, 24.53], [-5.39, -1.22, 24.48], [-3.59, -5.08, 6.78], [-1.8, -3.85, 6.52], [-1.8, -1.22, 6.51], [-1.79, -2.54, 8.17], [-3.59, -1.28, 8.35], [-3.59, -3.81, 8.35], [-3.59, -5.08, 10.22], [-1.8, -3.81, 10.15], [-1.8, -1.26, 10.15], [-1.8, -2.54, 11.93], [-3.59, -1.27, 11.93], [-3.59, -3.81, 11.93], [-3.59, -5.08, 13.73], [-1.8, -3.81, 13.73], [-1.8, -1.27, 13.73], [-1.8, -2.54, 15.53], [-3.59, -1.27, 15.53], [-3.59, -3.81, 15.53], [-3.59, -5.08, 17.32], [-1.8, -3.81, 17.32], [-1.8, -1.27, 17.32], [-1.8, -2.54, 19.12], [-3.59, -1.27, 19.12], [-3.59, -3.81, 19.12], [-3.58, -5.05, 20.83], [-1.8, -3.56, 20.95], [-1.8, -1.01, 20.88], [-1.8, -2.61, 22.93], [-3.56, -1.46, 22.76], [-3.61, -3.99, 22.69], [-3.62, -5.19, 24.27], [-1.8, -3.88, 24.54], [-1.79, -1.25, 24.61], [-3.59, -0.0, 6.78], [-5.39, -8.93, 6.52], [-5.39, -6.3, 6.51], [-5.39, -7.62, 8.17], [-7.18, -6.37, 8.35], [-7.18, -8.89, 8.35], [-7.19, -10.16, 10.22], [-5.39, -8.89, 10.15], [-5.39, -6.34, 10.15], [-5.39, -7.62, 11.93], [-7.19, -6.35, 11.93], [-7.19, -8.89, 11.93], [-3.59, 0.0, 13.73], [-5.39, -8.89, 13.73], [-5.39, -6.35, 13.73], [-5.39, -7.62, 15.53], [-7.19, -6.35, 15.53], [-7.19, -8.89, 15.53], [-3.59, 0.0, 17.32], [-5.39, -8.89, 17.32], [-5.39, -6.35, 17.32], [-5.39, -7.62, 19.12], [-7.19, -6.35, 19.12], [-7.19, -8.89, 19.12], [-7.18, -10.13, 20.87], [-5.39, -8.66, 20.95], [-5.39, -6.12, 20.9], [-5.39, -7.72, 22.85], [-7.19, -6.54, 22.72], [-7.21, -9.08, 22.74], [-3.58, -0.11, 24.41], [-5.39, -8.96, 24.47], [-5.39, -6.33, 24.57], [-7.18, -0.0, 6.78], [-8.98, -8.93, 6.52], [-8.98, -6.3, 6.51], [-8.98, -7.62, 8.17], [-3.59, -6.37, 8.35], [-3.59, -8.89, 8.35], [-3.59, -10.16, 10.22], [-8.98, -8.89, 10.15], [-8.98, -6.34, 10.15], [-8.98, -7.62, 11.93], [-3.59, -6.35, 11.93], [-3.59, -8.89, 11.93], [0.0, 0.0, 13.73], [-8.98, -8.89, 13.73], [-8.98, -6.35, 13.73], [-8.98, -7.62, 15.53], [-3.59, -6.35, 15.53], [-3.59, -8.89, 15.53], [0.0, 0.0, 17.32], [-8.98, -8.89, 17.32], [-8.98, -6.35, 17.32], [-8.98, -7.62, 19.12], [-3.59, -6.35, 19.12], [-3.59, -8.89, 19.12], [-3.58, -10.13, 20.87], [-8.99, -8.66, 20.94], [-8.98, -6.1, 20.85], [-8.98, -7.77, 22.98], [-3.59, -6.54, 22.72], [-3.57, -9.08, 22.74], [-7.2, -0.11, 24.41], [-8.98, -8.94, 24.61], [-8.98, -6.31, 24.56], [-1.8, -1.72, 43.89], [-7.19, -3.42, 43.21], [-3.58, -3.42, 43.21], [-7.18, -3.42, 41.44], [-3.59, -3.42, 41.44], [-4.07, -5.11, 41.44], [-3.11, -1.72, 41.44], [-5.39, -3.01, 41.43], [-1.79, -3.83, 41.42], [-7.18, -3.41, 39.66], [-3.6, -3.42, 39.66], [-1.79, -1.73, 38.35], [-8.98, -5.11, 38.35], [-7.18, -3.42, 37.04], [-3.59, -3.42, 37.04], [-7.18, -3.42, 35.27], [-3.59, -3.42, 35.27], [-4.07, -5.11, 35.26], [-3.11, -1.72, 35.27], [-5.38, -2.99, 35.27], [-1.79, -3.84, 35.27], [-7.18, -3.42, 33.49], [-3.59, -3.42, 33.49], [-1.79, -1.73, 32.19], [-8.98, -5.11, 32.19], [-7.28, -3.05, 30.94], [-3.49, -3.05, 30.94], [-7.17, -3.42, 29.23], [-3.6, -3.42, 29.23], [-3.96, -5.11, 29.74], [-3.22, -1.76, 28.68], [-5.39, -3.01, 29.34], [-1.79, -3.79, 29.23], [-7.02, -3.83, 27.55], [-3.76, -3.83, 27.55], [-8.98, -5.08, 26.94], [-5.39, -5.11, 43.89], [-3.6, -6.81, 43.21], [-7.18, -6.81, 43.21], [-3.59, -6.81, 41.44], [-7.18, -6.8, 41.44], [-7.67, -8.5, 41.44], [-6.7, -5.11, 41.44], [-8.98, -6.39, 41.43], [-5.39, -7.22, 41.42], [-3.59, -6.8, 39.66], [-7.19, -6.8, 39.66], [-5.38, -5.12, 38.35], [-5.38, -8.5, 38.35], [-3.59, -6.81, 37.04], [-7.18, -6.81, 37.04], [-3.59, -6.81, 35.27], [-7.18, -6.81, 35.27], [-7.66, -8.5, 35.26], [-6.7, -5.11, 35.27], [-8.98, -6.38, 35.27], [-5.38, -7.23, 35.27], [-3.59, -6.81, 33.49], [-7.18, -6.81, 33.49], [-5.38, -5.12, 32.19], [-5.38, -8.5, 32.19], [-3.49, -7.19, 30.91], [-7.29, -7.19, 30.91], [-3.6, -6.8, 29.21], [-7.17, -6.81, 29.2], [-7.55, -8.47, 28.64], [-6.82, -5.11, 29.74], [-8.98, -6.43, 29.2], [-5.39, -7.21, 29.31], [-3.75, -6.38, 27.52], [-7.02, -6.38, 27.52], [-5.39, -8.0, 26.7], [-8.98, -8.5, 43.89], [-3.6, -0.04, 43.21], [-7.18, -0.03, 43.21], [-3.59, -0.03, 41.44], [-7.18, -0.03, 41.44], [-7.67, -1.72, 41.44], [-3.11, -8.5, 41.44], [-5.39, -9.78, 41.43], [-5.39, -0.44, 41.42], [-3.59, -0.03, 39.66], [-7.19, -0.03, 39.66], [-8.98, -8.5, 38.35], [-5.38, -1.73, 38.35], [-3.59, -0.03, 37.04], [-7.18, -0.03, 37.04], [-3.59, -0.03, 35.27], [-7.18, -0.03, 35.27], [-7.66, -1.73, 35.26], [-3.11, -8.5, 35.27], [-5.38, -9.77, 35.27], [-5.38, -0.46, 35.27], [-3.59, -0.03, 33.49], [-7.18, -0.03, 33.49], [-8.98, -8.5, 32.19], [-5.38, -1.73, 32.19], [-3.6, -0.02, 30.46], [-7.18, -0.02, 30.46], [-3.59, -0.03, 28.68], [-7.18, -0.03, 28.68], [-7.55, -1.76, 28.68], [-3.23, -8.47, 28.64], [-5.39, -9.84, 28.61], [-5.39, -0.39, 28.6], [-3.59, -0.05, 26.77], [-7.19, -0.05, 26.77], [-5.39, -2.24, 26.7]], "relaxed_positions_A": [[-7.18, -5.08, 6.78], [-5.39, -3.85, 6.52], [-5.39, -1.22, 6.51], [-5.39, -2.54, 8.17], [-7.18, -1.28, 8.35], [-7.18, -3.81, 8.35], [-7.19, -5.08, 10.22], [-5.39, -3.81, 10.15], [-5.39, -1.26, 10.15], [-5.39, -2.54, 11.93], [-7.19, -1.27, 11.93], [-7.19, -3.81, 11.93], [-7.19, -5.08, 13.73], [-5.39, -3.81, 13.73], [-5.39, -1.27, 13.73], [-5.39, -2.54, 15.53], [-7.19, -1.27, 15.53], [-7.19, -3.81, 15.53], [-7.19, -5.08, 17.32], [-5.39, -3.81, 17.32], [-5.39, -1.27, 17.32], [-5.39, -2.54, 19.12], [-7.19, -1.27, 19.12], [-7.19, -3.81, 19.12], [-7.2, -5.05, 20.83], [-5.39, -3.58, 20.93], [-5.39, -1.05, 20.94], [-5.39, -2.6, 22.85], [-7.21, -1.45, 22.76], [-7.17, -3.98, 22.7], [-7.15, -5.2, 24.26], [-5.39, -3.88, 24.53], [-5.39, -1.24, 24.5], [-3.59, -5.08, 6.78], [-1.8, -3.85, 6.52], [-1.8, -1.22, 6.51], [-1.79, -2.54, 8.17], [-3.59, -1.28, 8.35], [-3.59, -3.81, 8.35], [-3.59, -5.08, 10.22], [-1.8, -3.81, 10.15], [-1.8, -1.26, 10.15], [-1.8, -2.54, 11.93], [-3.59, -1.27, 11.93], [-3.59, -3.81, 11.93], [-3.59, -5.08, 13.73], [-1.8, -3.81, 13.73], [-1.8, -1.27, 13.73], [-1.8, -2.54, 15.53], [-3.59, -1.27, 15.53], [-3.59, -3.81, 15.53], [-3.59, -5.08, 17.32], [-1.8, -3.81, 17.32], [-1.8, -1.27, 17.32], [-1.8, -2.54, 19.12], [-3.59, -1.27, 19.12], [-3.59, -3.81, 19.12], [-3.58, -5.05, 20.83], [-1.8, -3.56, 20.95], [-1.8, -1.02, 20.88], [-1.8, -2.62, 22.94], [-3.57, -1.45, 22.76], [-3.61, -3.98, 22.7], [-3.63, -5.2, 24.26], [-1.8, -3.9, 24.54], [-1.8, -1.27, 24.61], [-3.59, -0.0, 6.78], [-5.39, -8.93, 6.52], [-5.39, -6.3, 6.51], [-5.39, -7.62, 8.17], [-7.18, -6.37, 8.35], [-7.18, -8.89, 8.35], [-7.19, -10.16, 10.22], [-5.39, -8.89, 10.15], [-5.39, -6.34, 10.15], [-5.39, -7.62, 11.93], [-7.19, -6.35, 11.93], [-7.19, -8.89, 11.93], [-3.59, 0.0, 13.73], [-5.39, -8.89, 13.73], [-5.39, -6.35, 13.73], [-5.39, -7.62, 15.53], [-7.19, -6.35, 15.53], [-7.19, -8.89, 15.53], [-3.59, 0.0, 17.32], [-5.39, -8.89, 17.32], [-5.39, -6.35, 17.32], [-5.39, -7.62, 19.12], [-7.19, -6.35, 19.12], [-7.19, -8.89, 19.12], [-7.19, -10.13, 20.87], [-5.39, -8.66, 20.96], [-5.39, -6.12, 20.89], [-5.39, -7.73, 22.87], [-7.19, -6.54, 22.72], [-7.2, -9.08, 22.76], [-3.58, -0.12, 24.42], [-5.39, -8.98, 24.49], [-5.39, -6.35, 24.57], [-7.18, -0.0, 6.78], [-8.98, -8.93, 6.52], [-8.98, -6.3, 6.51], [-8.98, -7.62, 8.17], [-3.59, -6.37, 8.35], [-3.59, -8.89, 8.35], [-3.59, -10.16, 10.22], [-8.98, -8.89, 10.15], [-8.98, -6.34, 10.15], [-8.98, -7.62, 11.93], [-3.59, -6.35, 11.93], [-3.59, -8.89, 11.93], [0.0, 0.0, 13.73], [-8.98, -8.89, 13.73], [-8.98, -6.35, 13.73], [-8.98, -7.62, 15.53], [-3.59, -6.35, 15.53], [-3.59, -8.89, 15.53], [0.0, 0.0, 17.32], [-8.98, -8.89, 17.32], [-8.98, -6.35, 17.32], [-8.98, -7.62, 19.12], [-3.59, -6.35, 19.12], [-3.59, -8.89, 19.12], [-3.59, -10.13, 20.87], [-8.98, -8.66, 20.95], [-8.98, -6.1, 20.85], [-8.98, -7.77, 22.98], [-3.59, -6.54, 22.72], [-3.57, -9.08, 22.76], [-7.2, -0.12, 24.42], [-8.98, -8.96, 24.61], [-8.98, -6.33, 24.57], [-1.8, -1.72, 43.88], [-7.2, -3.42, 43.21], [-3.59, -3.42, 43.2], [-7.19, -3.42, 41.43], [-3.6, -3.41, 41.43], [-4.08, -5.11, 41.44], [-3.11, -1.72, 41.43], [-5.39, -3.0, 41.43], [-1.8, -3.83, 41.41], [-7.18, -3.41, 39.66], [-3.6, -3.41, 39.65], [-1.79, -1.72, 38.34], [-8.98, -5.11, 38.34], [-7.18, -3.42, 37.03], [-3.59, -3.42, 37.03], [-7.18, -3.42, 35.26], [-3.59, -3.42, 35.26], [-4.07, -5.11, 35.26], [-3.11, -1.72, 35.26], [-5.39, -2.99, 35.26], [-1.79, -3.84, 35.26], [-7.18, -3.42, 33.48], [-3.59, -3.42, 33.48], [-1.79, -1.72, 32.18], [-8.98, -5.11, 32.18], [-7.29, -3.06, 30.95], [-3.49, -3.06, 30.95], [-7.17, -3.43, 29.24], [-3.6, -3.43, 29.24], [-3.96, -5.12, 29.75], [-3.22, -1.76, 28.7], [-5.39, -3.01, 29.36], [-1.79, -3.8, 29.24], [-7.01, -3.84, 27.57], [-3.76, -3.84, 27.57], [-8.98, -5.08, 26.93], [-5.39, -5.11, 43.88], [-3.6, -6.81, 43.21], [-7.18, -6.8, 43.2], [-3.59, -6.8, 41.43], [-7.19, -6.8, 41.43], [-7.67, -8.5, 41.44], [-6.7, -5.11, 41.43], [-8.98, -6.39, 41.43], [-5.39, -7.21, 41.41], [-3.59, -6.8, 39.66], [-7.19, -6.8, 39.65], [-5.39, -5.11, 38.34], [-5.39, -8.5, 38.34], [-3.59, -6.8, 37.03], [-7.18, -6.81, 37.03], [-3.59, -6.8, 35.26], [-7.18, -6.8, 35.26], [-7.66, -8.5, 35.26], [-6.7, -5.11, 35.26], [-8.98, -6.38, 35.26], [-5.39, -7.23, 35.26], [-3.59, -6.8, 33.48], [-7.18, -6.8, 33.48], [-5.39, -5.11, 32.18], [-5.39, -8.5, 32.18], [-3.49, -7.19, 30.92], [-7.29, -7.19, 30.92], [-3.6, -6.81, 29.21], [-7.17, -6.81, 29.21], [-7.55, -8.48, 28.66], [-6.81, -5.12, 29.75], [-8.98, -6.44, 29.21], [-5.39, -7.22, 29.32], [-3.75, -6.39, 27.53], [-7.02, -6.39, 27.53], [-5.39, -8.01, 26.71], [-8.98, -8.49, 43.88], [-3.6, -0.03, 43.21], [-7.18, -0.03, 43.2], [-3.59, -0.03, 41.43], [-7.19, -0.03, 41.43], [-7.67, -1.72, 41.44], [-3.11, -8.5, 41.43], [-5.39, -9.78, 41.43], [-5.39, -0.44, 41.41], [-3.59, -0.02, 39.66], [-7.19, -0.03, 39.65], [-8.98, -8.5, 38.34], [-5.39, -1.72, 38.34], [-3.59, -0.03, 37.03], [-7.18, -0.03, 37.03], [-3.59, -0.03, 35.26], [-7.18, -0.03, 35.26], [-7.66, -1.72, 35.26], [-3.11, -8.5, 35.26], [-5.39, -9.76, 35.26], [-5.39, -0.45, 35.26], [-3.59, -0.03, 33.48], [-7.18, -0.03, 33.48], [-8.98, -8.5, 32.18], [-5.39, -1.72, 32.18], [-3.6, -0.03, 30.47], [-7.18, -0.03, 30.47], [-3.59, -0.04, 28.69], [-7.18, -0.04, 28.69], [-7.55, -1.76, 28.7], [-3.23, -8.48, 28.66], [-5.39, -9.85, 28.63], [-5.39, -0.4, 28.62], [-3.58, -0.07, 26.79], [-7.19, -0.07, 26.79], [-5.39, -2.25, 26.71]], "largest_force_eV_per_A": 0.064}, "notes_on_the_results": {"warnings": ["KAlF₄'s bare levels, and so the dipole, are those of its partly filled plane, and may be far from a real surface's. So may the line-up, where the crystals hardly bond."]}, "run_times": ["structure search with the learned potential PET-MAD and D3 (240 atoms): 760 s on 16 vCPUs (AMD EPYC).", "r²SCAN+rVV10 potentials and edges of a bulk crystal in our DFT code, 2 runs (3 to 12 atoms): 3 to 11 s each on 16 vCPUs (AMD EPYC).", "HSE06 band edges of a bulk crystal in our DFT code, 2 runs (3 to 12 atoms): 6 to 7 s each on 16 vCPUs (AMD EPYC, Intel Xeon).", "r²SCAN+rVV10 relaxation of a slab in our DFT code, 3 runs (108 to 240 atoms): 138 to 1,102 s each on 16 vCPUs (Intel Xeon).", "r²SCAN+rVV10 single point of a slab in our DFT code, 3 runs (108 to 240 atoms): 73 to 367 s each on 16 vCPUs (Intel Xeon)."]}